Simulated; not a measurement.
{"formula": "Ca2GdRuO6", "space_group": "Pc", "property": "magnetic ground state among collinear orders", "method": {"name": "r²SCAN", "program": "dft", "known_error": "On compounds whose moments are Gd's in our tests, it told rightly whether a magnet has a net moment or is an antiferromagnet in 74 of 88, and gave a net moment to 14 of the 68 antiferromagnets. Its competing phases and elements may have used any of our builds. Put on one zero, their energies agreed within 0.13 meV per atom in nine of ten, but about one magnetic run in fifty ended in another state."}, "notes": ["The moments are spins alone, and a site's is that within a sphere whose radius is about 0.4 of its atom's shortest bond. That holds only a third to three quarters of a 4d or 5d ion's spin.", "A label such as O1 counts that element's sites, in the structure's order."], "caution": "Some of these results are doubtful; see the notes after them.", "structure": {"cell": {"a": 5.499, "b": 5.825, "c": 9.692, "beta": 124.65}, "sites": [["Ca", "2a", 0, 0.1897, 0], ["Ca", "2a", 0.2644, 0.2433, 0.7463], ["Gd", "2a", 0.5293, 0.3159, 0.491], ["Ru", "2a", 0.7631, 0.2492, 0.2456], ["O", "2a", 0.1201, 0.1943, 0.4735], ["O", "2a", 0.4191, 0.3079, 0.0183], ["O", "2a", 0.5279, 0.0779, 0.3029], ["O", "2a", 0.6606, 0.4743, 0.819], ["O", "2a", 0.8517, 0.0364, 0.6727], ["O", "2a", 0.9957, 0.4322, 0.1932]], "relaxed_in": "r²SCAN", "starting_structure": "a guess, made by putting other elements into another crystal's structure, and relaxing or resizing it with learned potentials"}, "values": {"magnetic_order": "antiferromagnetic", "kind_of_order_is_decided_in_this_method": true, "net_moment_μB_per_formula_unit": 0.0, "site_moments_μB": {"Gd": [6.85, -6.85], "Ru": [1.6, -1.6], "O1": [0.08, -0.08], "O2": [0.11, -0.11], "O3": [0.11, -0.11], "O4": [0.1, -0.1], "O5": [0.11, -0.11], "O6": [0.14, -0.14]}, "list_of_orders": [{"order": "spins opposed in all of the Ru–Ru pairs at 5.50 Å, half at 5.65 Å, half of the Gd–Gd pairs at 5.30 Å and all of the Gd–Ru pairs at 3.25 Å", "energy_meV_per_magnetic_atom": -8.9}, {"order": "the ground state's order (spins opposed in none of the Ru–Ru pairs at 5.50 Å, all at 5.65 Å, all of the Gd–Gd pairs at 5.30 Å and all of the Gd–Ru pairs at 3.25 Å)", "energy_meV_per_magnetic_atom": -8.7}, {"order": "spins opposed in all of the Ru–Ru pairs at 5.50 Å, half at 5.65 Å, half of the Gd–Gd pairs at 5.30 Å and none of the Gd–Ru pairs at 3.25 Å", "energy_meV_per_magnetic_atom": -8.1}, {"order": "Gd opposed to Ru (spins opposed in none of the Ru–Ru pairs at 5.50 Å, none at 5.65 Å, none of the Gd–Gd pairs at 5.30 Å and all of the Gd–Ru pairs at 3.25 Å)", "energy_meV_per_magnetic_atom": -0.2}, {"order": "parallel spins", "energy_meV_per_magnetic_atom": 0}]}, "ground_state": {"method": "r²SCAN", "program": "dft", "energy_above_hull_meV_per_atom": 0}, "notes_on_the_results": {"notes": ["By their coarse meshes of k-points, the list's energies can be several meV off.", "Ru spins are parallel out to 5.50 Å, and opposed in all of the Ru–Ru pairs at 5.65 Å and in none at 5.83 Å. Gd spins are opposed in all of the Gd–Gd pairs at 5.30 Å and in none at 5.50 Å. The spins form alternating (010) layers, 2.5 to 3.3 Å apart.", "This is the lowest state found from 18 collinear starts. The list's distances and energies, per Gd or Ru atom, are from rougher runs with fewer k-points, on the structure relaxed from parallel spins. With the full k-points, and relaxed only where that promised a gain, this state lies 8.7 meV per Gd or Ru atom below parallel spins. Relaxing this order promised next to no gain, so its structure is the one to which the parallel start relaxed. The order that is lowest in the list has no final run to set against this one, so the pattern of the opposed spins is in doubt. The list leaves out further states, from −7.7 up.", "Without a U, the gap in r²SCAN of a compound with moments on an open d shell can be several times too narrow.", "The ground state leaves out spin–orbit coupling, which is strong on Ru, and can change or remove the moments, and with them the order and any gap."]}}